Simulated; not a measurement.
{"material": "Fd-3m Ge(111) on I-42d MgGeAs₂(110)", "family": "junctions of semiconductors and insulators", "design": {"substrate": "MgGeAs2", "film": "Ge", "fit": 1}, "method": "One abrupt interface between two stoichiometric slabs in vacuum, at 0 K, with the film strained to the substrate. Indices are on the axes of each space group's standard setting. Each crystal was relaxed beforehand in r²SCAN+rVV10 in VASP. The learned potential PET-MAD ranked its faces and endings, and with D3 chose the arrangement, and but for magnetic metals and some other magnets set the film's thinning and inner displacements and each slab's far face, which DFT holds as they are. r²SCAN+rVV10 in our DFT code (PAW, 480 eV, dipole correction) relaxed up to 6 Å on each side of the interface, and the same atoms of each slab alone, for up to three pairs of endings. The values are those of the pair with the highest work of separation less the cost of its two cuts, which is the potential's less what the bare slabs gain in DFT. Band edges are those of the unstrained bulk crystals in HSE06, plus any spin–orbit shift from r²SCAN in VASP, lined up by the atoms' potentials in each slab's middle, and followed to the interface along any field there.", "check_against_measurements": {"summary": "The valence offsets were compared with published measurements on 103 pairs, whatever face was measured, and the conduction offsets on 40, many of them derived from measured gaps. They were 0.91 and 0.93 eV off (root mean square). Half of the valence offsets were within 0.38 eV, but 19 missed by over 1 eV, and the worst by 3.9 eV. Sorted afterwards, those with a face that is said to be made neutral by a partly filled plane, or with a warning of a field, did no better than predicting no change, and those with a gap of over 6 eV were about 1.2 eV off. The work and the dipole are unchecked. About a fifth of the library was added after this comparison: most of its magnets, ordered alloys and semimetals, every crystal of over 24 atoms, and those with Pr, Nd or a noble gas.", "properties": {"valence offset": {"bar": "missed, with a mean error in a change of 0.92 eV, against a bar of 0.35 and 1.76 for predicting no change", "least_change_taken_as_resolved": "0.95 eV"}, "conduction offset": {"bar": "missed, with a mean error in a change of 0.70 eV, against a bar of 0.35 and 1.42 for predicting no change", "least_change_taken_as_resolved": "0.95 eV"}}}, "known_limit": "Our DFT code often warns that a k-mesh, which is shifted off Γ, lacks the crystal's symmetry. For 107 bulk crystals with that warning, the HSE06 gaps were within 0.1 eV of VASP's. Its effect on the slabs is untested.", "warnings": ["Nothing tests how far the two crystals would react in time, or whether this interface could be grown. Other faces, endings or oxygen contents can give very different values."], "caution": "Some of these results are doubtful; see the notes after them.", "substrate": {"formula": "MgGeAs2", "space_group": "I-42d", "lattice_lengths_A": [5.944, 5.944, 11.071], "face": "(110)", "cells_in_the_ending": 1, "outer_planes_before_relaxing": "MgGeAs₂, MgGeAs₂ at 2.2 Å", "on_the_relaxed_bare_face": "each element's outermost atom lies at a depth of 0.0 Å for As, 0.8 Å for Mg and 0.9 Å for Ge", "hse06_gap_eV": 1.51, "r2scan_rvv10_gap_without_spin_orbit_coupling_eV": 1.25, "spin_orbit_coupling_included": true, "bare_ionisation_energy_eV": 5.35, "bare_electron_affinity_eV": 3.84}, "film": {"formula": "Ge", "space_group": "Fd-3m", "lattice_lengths_A": [5.658, 5.658, 5.658], "face": "(111)", "cells_in_the_ending": 1, "outer_planes_before_relaxing": "Ge, Ge at 0.8 Å", "note": "The lattice lengths are the unstrained crystal's, and the bare levels the strained film's.", "hse06_gap_eV": 0.67, "r2scan_rvv10_gap_without_spin_orbit_coupling_eV": 0.44, "spin_orbit_coupling_included": true, "bare_ionisation_energy_eV": 4.94, "bare_electron_affinity_eV": 4.27}, "fit": "7 cells of Ge(111) on 2 of MgGeAs₂(110), with [1-21] along [1-11], in 93.1 Å² and 193 atoms; the film is strained by +0.5% and −4.5% in the plane and +1.2% along its normal", "values": {"valence_offset_eV": 0.77, "conduction_offset_eV": -0.07, "work_of_separation_J_per_m2": 1.35, "shortest_distance_across_A": 2.43, "interface_dipole_eV": 0.36, "alignment": "between types I and II, as the two conduction edges are nearly level"}, "standard_errors": {}, "definitions": {"valence_offset_eV": "The film's valence edge less the substrate's.", "conduction_offset_eV": "The film's conduction edge less the substrate's.", "work_of_separation_J_per_m2": "The energy to part the interface into two relaxed slabs, with the film still strained.", "shortest_distance_across_A": "The shortest distance between an atom of the substrate and one of the film.", "interface_dipole_eV": "How far joining raises the film's levels against the substrate's, from where a common vacuum level puts them."}, "search": ["the learned potential PET-MAD, with D3's dispersion, relaxed 32 placings, and has a work of separation of 1.30 J/m² for this one", "MgGeAs₂ ends, before relaxing and in one cell of its face, in MgGeAs₂, MgGeAs₂ at 2.2 Å", "Ge ends, before relaxing and in one cell of its face, in Ge, Ge at 0.8 Å", "the far face of Ge, away from the interface, is capped with hydrogen, which the count of atoms includes"], "other_endings": [], "bonding": "shortest distance across 2.43 Å (Ge–As, the film's atom first); contacts within 1.17 times their covalent radii and 0.7 Å of both atoms' shortest: Ge–As 3.2 per nm² at 2.43–2.50 Å, Ge–Ge 2.1 per nm² at 2.48–2.55 Å, Ge–Mg 2.1 per nm² at 2.59–2.68 Å", "structure": {"cell_A": [[6.95, 0.0, 0.0], [3.217, 13.39, 0.0], [0.0, 0.0, 60.48]], "symbols": "As Mg Ge As As Mg Ge As As Mg Ge As As Mg Ge As As Mg Ge As As Mg Ge As As Mg Ge As As Mg Ge As As Mg Ge As As Mg Ge As As Mg Ge As As Mg Ge As As Mg Ge As As Mg Ge As As Mg Ge As As Mg Ge As As Mg Ge As As Mg Ge As As Mg Ge As As Mg Ge As As Mg Ge As As Mg Ge As Ge Ge Ge Ge Ge Ge Ge Ge Ge Ge Ge Ge Ge Ge H Ge Ge Ge Ge Ge Ge Ge Ge Ge Ge Ge Ge Ge Ge H Ge Ge Ge Ge Ge Ge Ge Ge Ge Ge Ge Ge Ge Ge H Ge Ge Ge Ge Ge Ge Ge Ge Ge Ge Ge Ge Ge Ge H Ge Ge Ge Ge Ge Ge Ge Ge Ge Ge Ge Ge Ge Ge H Ge Ge Ge Ge Ge Ge Ge Ge Ge Ge Ge Ge Ge Ge H Ge Ge Ge Ge Ge Ge Ge Ge Ge Ge Ge Ge Ge Ge H", "substrate_atoms": 88, "positions_from_the_learned_potential_A": [[2.47, 0.64, 7.26], [2.82, 3.09, 8.03], [5.57, 6.54, 8.12], [5.22, 4.19, 7.63], [5.89, 0.88, 9.64], [8.51, 6.7, 9.65], [6.04, 3.31, 9.75], [1.39, 4.11, 9.92], [4.88, 4.09, 11.77], [5.07, 6.69, 11.89], [2.56, 3.35, 11.9], [2.45, 0.91, 11.95], [1.5, 4.27, 13.88], [6.02, 3.35, 13.98], [1.61, 6.7, 13.98], [5.79, 0.75, 14.09], [2.31, 0.75, 15.98], [2.54, 3.35, 16.09], [5.08, 6.7, 16.09], [4.98, 4.27, 16.19], [5.91, 0.92, 18.08], [1.61, 6.7, 18.19], [6.02, 3.35, 18.19], [1.38, 4.1, 18.29], [4.85, 4.1, 20.19], [5.08, 6.7, 20.29], [2.54, 3.35, 20.29], [2.44, 0.92, 20.39], [1.5, 4.27, 22.29], [6.02, 3.35, 22.39], [1.61, 6.7, 22.39], [5.79, 0.75, 22.49], [2.38, 0.75, 24.41], [2.44, 3.35, 24.54], [5.08, 6.62, 24.46], [4.9, 4.19, 24.67], [6.12, 0.88, 26.65], [8.52, 6.62, 26.64], [5.84, 3.37, 26.78], [1.19, 4.06, 26.76], [4.24, 4.65, 28.59], [4.0, 13.1, 28.43], [2.22, 3.19, 28.75], [3.17, 0.99, 28.71], [7.55, 7.33, 7.26], [7.9, 9.78, 8.03], [3.71, 13.23, 8.12], [3.35, 10.88, 7.63], [4.02, 7.57, 9.64], [3.42, 0.01, 9.65], [4.17, 10.01, 9.75], [6.47, 10.81, 9.92], [3.02, 10.78, 11.77], [10.16, 13.38, 11.89], [7.65, 10.05, 11.9], [7.54, 7.61, 11.95], [6.59, 10.96, 13.88], [4.15, 10.04, 13.98], [6.69, 13.39, 13.98], [3.92, 7.45, 14.09], [7.39, 7.45, 15.98], [7.63, 10.04, 16.09], [3.22, 13.39, 16.09], [3.11, 10.96, 16.19], [4.04, 7.61, 18.08], [6.69, 13.39, 18.19], [4.15, 10.04, 18.19], [6.46, 10.8, 18.29], [2.99, 10.8, 20.19], [3.22, 13.39, 20.29], [7.63, 10.04, 20.29], [7.52, 7.61, 20.39], [6.59, 10.96, 22.29], [4.15, 10.04, 22.39], [6.69, 13.39, 22.39], [3.92, 7.45, 22.49], [7.38, 7.4, 24.42], [7.58, 10.01, 24.52], [0.05, 0.07, 24.5], [3.05, 11.05, 24.5], [3.93, 7.66, 26.3], [6.99, 13.28, 26.44], [4.08, 10.05, 26.43], [6.4, 10.79, 26.76], [3.06, 10.59, 28.52], [4.73, 7.32, 28.68], [7.67, 9.94, 28.67], [7.34, 7.51, 28.77], [5.41, 10.76, 51.68], [4.18, 12.66, 50.87], [4.18, 12.66, 48.42], [6.47, 12.65, 47.57], [6.47, 12.64, 45.12], [5.31, 10.72, 44.27], [5.34, 10.73, 41.82], [4.12, 12.63, 40.96], [4.15, 12.64, 38.51], [6.44, 12.63, 37.66], [6.41, 12.6, 35.21], [5.25, 10.68, 34.3], [5.14, 10.7, 31.84], [4.01, 12.69, 31.0], [5.41, 10.76, 53.22], [8.92, 8.85, 51.68], [7.69, 10.74, 50.87], [7.7, 10.75, 48.42], [3.03, 10.74, 47.57], [3.03, 10.73, 45.12], [8.83, 8.81, 44.27], [8.86, 8.82, 41.82], [7.63, 10.72, 40.96], [7.66, 10.73, 38.51], [3.0, 10.72, 37.66], [2.98, 10.74, 35.21], [8.8, 8.8, 34.38], [8.83, 8.85, 31.96], [7.45, 10.64, 31.05], [8.92, 8.85, 53.22], [2.04, 5.02, 51.68], [7.76, 6.92, 50.87], [7.77, 6.93, 48.42], [3.1, 6.91, 47.57], [3.1, 6.91, 45.12], [1.95, 4.98, 44.27], [1.98, 4.99, 41.82], [7.7, 6.89, 40.96], [7.74, 6.91, 38.51], [3.07, 6.89, 37.66], [3.09, 6.9, 35.22], [1.94, 4.98, 34.34], [1.99, 5.01, 31.87], [7.66, 6.95, 31.11], [2.04, 5.02, 53.22], [5.48, 6.93, 51.68], [4.25, 8.83, 50.87], [4.26, 8.84, 48.42], [6.54, 8.82, 47.57], [6.54, 8.82, 45.12], [5.39, 6.89, 44.27], [5.42, 6.91, 41.82], [4.19, 8.81, 40.96], [4.22, 8.82, 38.51], [6.51, 8.81, 37.66], [6.5, 8.8, 35.21], [5.37, 6.84, 34.39], [5.36, 6.96, 31.96], [4.05, 8.77, 30.83], [5.48, 6.94, 53.22], [2.11, 1.2, 51.68], [0.89, 3.09, 50.87], [0.89, 3.1, 48.42], [3.18, 3.08, 47.57], [3.18, 3.08, 45.12], [2.02, 1.15, 44.27], [2.05, 1.17, 41.82], [0.83, 3.07, 40.96], [0.86, 3.08, 38.51], [3.14, 3.07, 37.66], [3.18, 3.09, 35.2], [1.98, 1.16, 34.46], [1.92, 1.15, 32.07], [0.92, 3.06, 30.96], [2.12, 1.2, 53.22], [5.55, 3.11, 51.68], [4.32, 5.0, 50.87], [4.33, 5.01, 48.42], [6.61, 5.0, 47.57], [6.61, 4.99, 45.12], [5.46, 3.07, 44.27], [5.49, 3.08, 41.82], [4.27, 4.98, 40.96], [4.3, 4.99, 38.51], [6.58, 4.98, 37.66], [6.6, 4.93, 35.2], [5.46, 3.01, 34.26], [5.5, 2.96, 31.75], [4.33, 4.93, 31.06], [5.56, 3.11, 53.22], [8.84, 12.67, 51.68], [4.4, 1.18, 50.87], [4.41, 1.19, 48.42], [6.69, 1.17, 47.57], [6.69, 1.17, 45.12], [8.75, 12.63, 44.27], [8.78, 12.64, 41.82], [4.34, 1.15, 40.96], [4.37, 1.17, 38.51], [6.66, 1.15, 37.66], [6.62, 1.12, 35.21], [8.66, 12.61, 34.29], [8.66, 12.58, 31.81], [4.11, 1.06, 31.01], [8.85, 12.68, 53.22]], "relaxed_positions_A": [[2.47, 0.64, 7.26], [2.82, 3.09, 8.03], [5.57, 6.54, 8.12], [5.22, 4.19, 7.63], [5.89, 0.88, 9.64], [8.51, 6.7, 9.65], [6.04, 3.31, 9.75], [1.39, 4.11, 9.92], [4.88, 4.09, 11.77], [5.07, 6.69, 11.89], [2.56, 3.35, 11.9], [2.45, 0.91, 11.95], [1.5, 4.27, 13.88], [6.02, 3.35, 13.98], [1.61, 6.7, 13.98], [5.79, 0.75, 14.09], [2.31, 0.75, 15.98], [2.54, 3.35, 16.09], [5.08, 6.7, 16.09], [4.98, 4.27, 16.19], [5.91, 0.92, 18.08], [1.61, 6.7, 18.19], [6.02, 3.35, 18.19], [1.38, 4.1, 18.29], [4.85, 4.1, 20.19], [5.08, 6.7, 20.29], [2.54, 3.35, 20.29], [2.44, 0.92, 20.39], [1.5, 4.27, 22.29], [6.02, 3.35, 22.39], [1.61, 6.7, 22.39], [5.79, 0.75, 22.49], [2.37, 0.75, 24.4], [2.42, 3.35, 24.55], [5.07, 6.61, 24.46], [4.88, 4.19, 24.67], [6.09, 0.83, 26.67], [8.54, 6.57, 26.63], [5.79, 3.34, 26.79], [1.14, 4.03, 26.76], [4.16, 4.64, 28.56], [4.04, 13.11, 28.44], [2.17, 3.13, 28.74], [3.22, 0.98, 28.71], [7.55, 7.33, 7.26], [7.9, 9.78, 8.03], [3.71, 13.23, 8.12], [3.35, 10.88, 7.63], [4.02, 7.57, 9.64], [3.42, 0.01, 9.65], [4.17, 10.01, 9.75], [6.47, 10.81, 9.92], [3.02, 10.78, 11.77], [10.16, 13.38, 11.89], [7.65, 10.05, 11.9], [7.54, 7.61, 11.95], [6.59, 10.96, 13.88], [4.15, 10.04, 13.98], [6.69, 13.39, 13.98], [3.92, 7.45, 14.09], [7.39, 7.45, 15.98], [7.63, 10.04, 16.09], [3.22, 13.39, 16.09], [3.11, 10.96, 16.19], [4.04, 7.61, 18.08], [6.69, 13.39, 18.19], [4.15, 10.04, 18.19], [6.46, 10.8, 18.29], [2.99, 10.8, 20.19], [3.22, 13.39, 20.29], [7.63, 10.04, 20.29], [7.52, 7.61, 20.39], [6.59, 10.96, 22.29], [4.15, 10.04, 22.39], [6.69, 13.39, 22.39], [3.92, 7.45, 22.49], [7.38, 7.38, 24.42], [7.59, 10.0, 24.52], [0.04, 0.07, 24.51], [3.05, 11.04, 24.51], [3.93, 7.64, 26.3], [6.96, 13.24, 26.43], [4.08, 10.02, 26.43], [6.39, 10.75, 26.74], [3.01, 10.66, 28.47], [4.8, 7.3, 28.67], [7.65, 9.93, 28.69], [7.39, 7.49, 28.75], [5.41, 10.77, 51.64], [4.18, 12.67, 50.82], [4.19, 12.67, 48.38], [6.47, 12.66, 47.53], [6.47, 12.65, 45.08], [5.32, 10.73, 44.22], [5.35, 10.74, 41.77], [4.13, 12.64, 40.92], [4.16, 12.65, 38.47], [6.44, 12.64, 37.61], [6.41, 12.61, 35.17], [5.25, 10.68, 34.28], [5.16, 10.7, 31.82], [4.03, 12.69, 30.99], [5.41, 10.77, 53.18], [8.92, 8.86, 51.64], [7.69, 10.75, 50.82], [7.7, 10.76, 48.38], [3.04, 10.75, 47.53], [3.03, 10.74, 45.08], [8.83, 8.82, 44.22], [8.86, 8.83, 41.77], [7.64, 10.73, 40.92], [7.67, 10.74, 38.47], [3.0, 10.73, 37.61], [2.99, 10.75, 35.17], [8.8, 8.81, 34.36], [8.85, 8.86, 31.94], [7.46, 10.65, 31.06], [8.93, 8.86, 53.18], [2.05, 5.03, 51.64], [7.77, 6.93, 50.82], [7.78, 6.94, 48.38], [3.11, 6.92, 47.53], [3.11, 6.92, 45.08], [1.96, 4.99, 44.22], [1.99, 5.0, 41.77], [7.71, 6.9, 40.92], [7.74, 6.92, 38.47], [3.08, 6.9, 37.61], [3.09, 6.91, 35.19], [1.94, 4.99, 34.31], [1.99, 5.02, 31.85], [7.66, 6.96, 31.11], [2.05, 5.03, 53.18], [5.49, 6.94, 51.64], [4.26, 8.84, 50.82], [4.27, 8.85, 48.38], [6.55, 8.83, 47.53], [6.55, 8.83, 45.08], [5.39, 6.9, 44.22], [5.43, 6.92, 41.77], [4.2, 8.82, 40.92], [4.23, 8.83, 38.47], [6.52, 8.82, 37.61], [6.5, 8.8, 35.17], [5.36, 6.85, 34.34], [5.36, 6.98, 31.91], [4.04, 8.81, 30.76], [5.49, 6.95, 53.18], [2.12, 1.21, 51.64], [0.89, 3.1, 50.82], [0.9, 3.11, 48.38], [3.18, 3.1, 47.53], [3.18, 3.09, 45.08], [2.03, 1.16, 44.22], [2.06, 1.18, 41.77], [0.83, 3.08, 40.92], [0.87, 3.09, 38.47], [3.15, 3.08, 37.61], [3.18, 3.09, 35.16], [1.97, 1.17, 34.43], [1.93, 1.15, 32.04], [0.92, 3.07, 30.97], [2.12, 1.21, 53.18], [5.56, 3.12, 51.64], [4.33, 5.01, 50.82], [4.34, 5.02, 48.38], [6.62, 5.01, 47.53], [6.62, 5.0, 45.08], [5.47, 3.08, 44.22], [5.5, 3.09, 41.77], [4.27, 4.99, 40.92], [4.3, 5.0, 38.47], [6.59, 4.99, 37.61], [6.6, 4.94, 35.15], [5.46, 3.01, 34.23], [5.49, 2.97, 31.73], [4.33, 4.95, 31.03], [5.56, 3.12, 53.18], [8.85, 12.68, 51.64], [4.4, 1.19, 50.82], [4.41, 1.2, 48.38], [6.69, 1.18, 47.53], [6.69, 1.18, 45.08], [8.76, 12.64, 44.22], [8.79, 12.65, 41.77], [4.35, 1.16, 40.92], [4.38, 1.18, 38.47], [6.66, 1.16, 37.61], [6.62, 1.13, 35.18], [8.66, 12.61, 34.28], [8.7, 12.58, 31.81], [4.12, 1.06, 31.02], [8.85, 12.69, 53.18]], "largest_force_eV_per_A": 0.012}, "notes_on_the_results": {"warnings": ["Alone, the slab of Ge has states deep in its gap, as a face that isn't fully reconstructed does. Its bare levels, the dipole and the work may therefore be far from a real surface's, and so may the line-up where the crystals hardly bond.", "The joined cell has next to no gap in r²SCAN, so the offsets depend on how the states there are filled."]}, "run_times": ["structure search with the learned potential PET-MAD and D3 (193 atoms): 394 s on 16 vCPUs (AMD EPYC).", "r²SCAN+rVV10 potentials and edges of a bulk crystal in our DFT code, 2 runs (2 to 8 atoms): 3 to 6 s each on 16 vCPUs (AMD EPYC).", "HSE06 band edges of a bulk crystal in our DFT code, 2 runs (2 to 8 atoms): 4 to 21 s each on 16 vCPUs (AMD EPYC).", "r²SCAN+rVV10 relaxation of a slab in our DFT code (193 atoms): 594 s on 60 vCPUs (Intel Xeon).", "r²SCAN+rVV10 single point of a slab in our DFT code (193 atoms): 197 s on 60 vCPUs (Intel Xeon).", "r²SCAN+rVV10 relaxation of a slab in our DFT code, 2 runs (88 to 105 atoms): 195 to 242 s each on 16 vCPUs (AMD EPYC, Intel Xeon).", "r²SCAN+rVV10 single point of a slab in our DFT code, 2 runs (88 to 105 atoms): 72 to 94 s each on 16 vCPUs (AMD EPYC, Intel Xeon)."]}